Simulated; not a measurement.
{"series": "Paramagnetic pairs with an interstitial H in hexagonal La₂O₃, at the charge 0", "what_changes": "its partner (a small v is a vacancy)", "about": "These values are gathered from the members' own records, and the series may have further members that aren't given here. A pair of members is compared in the methods that have both. The methods disagree on it if two put it in opposite orders, each by more than any stated margin, and it's otherwise too close to tell if one is within that margin. Signs are counted likewise. A percentage is null where the mean size is within the margin. Agreement between methods doesn't show that they're right.", "quantities": [{"quantity": "the principal hyperfine coupling of ¹³⁹La, for the shell and along the axis where it's largest in HSE06, in MHz", "methods_and_checks": ["These are calculated by DFT in VASP, in HSE06, a dielectric-dependent PBE0, r²SCAN and PBEsol, all at HSE06's static structure, with no spin–orbit coupling. Even in the hybrids, a small isotropic part can be off by tens of per cent or more for that reason, as each record's tests on radicals show. Each cell has one k-point. For the same spin density a coupling goes as 1/S. Against measured couplings, HSE06's median error in size was 7% for nuclei other than transition-metal guests' own, which passed our check, and 39% for those, which missed it: d³ and d⁵ ions were too small, and the d⁷ and d⁸ ions of Co, Ni and Cu too large."], "members": [{"member": "Al_La, S = 1/2", "note": "never the lowest charge; its spin is spread widely", "HSE06": 74.1}, {"member": "O_i, S = 1/2", "note": "never the lowest charge", "HSE06": 209.0, "DD-PBE0": 209.0, "r²SCAN": 218.0}, {"member": "Y_La, S = 1/2", "note": "never the lowest charge", "r²SCAN": 117.0}]}, {"quantity": "the principal hyperfine coupling of ¹⁷O, for the shell and along the axis where it's largest in HSE06, in MHz", "methods_and_checks": ["These are calculated by DFT in VASP, in HSE06, a dielectric-dependent PBE0, r²SCAN and PBEsol, all at HSE06's static structure, with no spin–orbit coupling. Even in the hybrids, a small isotropic part can be off by tens of per cent or more for that reason, as each record's tests on radicals show. Each cell has one k-point. For the same spin density a coupling goes as 1/S. Against measured couplings, HSE06's median error in size was 7% for nuclei other than transition-metal guests' own, which passed our check, and 39% for those, which missed it: d³ and d⁵ ions were too small, and the d⁷ and d⁸ ions of Co, Ni and Cu too large."], "members": [{"member": "Al_La, S = 1/2", "note": "never the lowest charge; its spin is spread widely", "HSE06": -10.3}, {"member": "O_i, S = 1/2", "note": "never the lowest charge", "HSE06": -263.0, "DD-PBE0": -258.0, "r²SCAN": -277.0, "PBEsol": -218.0}, {"member": "Y_La, S = 1/2", "note": "never the lowest charge", "HSE06": -196.0, "DD-PBE0": -195.0, "r²SCAN": -191.0, "PBEsol": -172.0}]}]}